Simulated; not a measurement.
{"material": "Pm-3m ScPd₃(100) on P-3m1 CaMg₂Sb₂(0001)", "family": "metals on semiconductors and insulators", "design": {"substrate": "CaMg2Sb2", "film": "ScPd3", "fit": 1}, "method": "One abrupt interface between two stoichiometric slabs in vacuum, at 0 K, with the film strained to the substrate. Indices are on the axes of each space group's standard setting. Each crystal was relaxed beforehand in r²SCAN+rVV10 in VASP. The learned potential PET-MAD ranked its faces and endings, and with D3 chose the arrangement, and but for magnetic metals and some other magnets set the film's thinning and inner displacements and each slab's far face, which DFT holds as they are. r²SCAN+rVV10 in our DFT code (PAW, 480 eV, dipole correction) relaxed up to 6 Å on each side of the interface, and the same atoms of each slab alone, for up to three pairs of endings. The values are those of the pair with the highest work of separation less the cost of its two cuts, which is the potential's less what the bare slabs gain in DFT. Band edges are those of the unstrained bulk crystals in HSE06, plus any spin–orbit shift from r²SCAN in VASP, lined up by the atoms' potentials in each slab's middle, and followed to the interface along any field there.", "check_against_measurements": {"summary": "The barriers were compared with published measurements on 249 pairs, whatever face was measured and with a pair's two barriers related by its measured gap, and were 0.45 eV off for electrons and 0.53 for holes (root mean square), with the largest misses on wide gaps. Their differences between two substrates under one metal beat predicting none, though for electrons only narrowly without the gaps of over 5 eV, but those between two metals on one substrate didn't: they were 0.44 eV off against 0.38, though 70% of those measured at 0.2 eV or more had the right sign. The works were compared with those of 62 pairs, mostly from liquid drops on ceramics or glass and then raised by 28% (the median by which the solid metals' calculated surface energies exceed their liquids' measured surface tensions), and were 0.76 J/m² too high on average, most of all on nitrides, SiC and diamond, and their differences were worse than predicting none (1.04 against 0.54 J/m²). The dipole is unchecked. Where two metals' barriers were calculated to differ by 0.65 eV or more, the measured difference was typically a third of that, so a ranking of metals is the calculation's, and may not hold in real contacts. The 25 electron barriers that were calculated at 0.6 eV or less, with 1.5 eV or more for holes, were 0.5 eV too low on average. About a fifth of the library was added after this comparison: most of its magnets, ordered alloys and semimetals, every crystal of over 24 atoms, and those with Pr, Nd or a noble gas. Eleven electron barriers with those metals, seven of them Cr's, were then 0.77 eV off, or 0.43 without Cr on BN, which was 2.2 eV too low. Three more were stopped unfinished.", "properties": {"electron barrier": {"bar": "missed, with an error in a change of substrate of 0.63 eV, against a bar of 0.40 and 1.31 for predicting no change", "least_change_taken_as_resolved": "0.65 eV"}, "hole barrier": {"bar": "missed, with an error in a change of substrate of 0.80 eV, against a bar of 0.40 and 1.71 for predicting no change", "least_change_taken_as_resolved": "0.8 eV"}}, "failed": {"a barrier's change between two metals on one substrate": "an error of 0.44 eV, against a bar of 0.40 and 0.38 for predicting no change", "work of separation": "an error in a change of 1.04 J/m², against a bar of 0.45 and 0.54 for predicting no change"}}, "known_limit": "Against measurements of liquid metals on crystals with a gap, this method's works of separation did worse than predicting no change. They are those of ideal, clean faces, and can be many times the measured ones, above all on diamond, SiC and nitrides.", "warnings": ["Nothing tests how far the two crystals would react in time, or whether this interface could be grown. Other faces, endings or oxygen contents can give very different values."], "caution": "Some of these results are doubtful; see the notes after them.", "substrate": {"formula": "CaMg2Sb2", "space_group": "P-3m1", "lattice_lengths_A": [4.652, 4.652, 7.538], "face": "(0001)", "cells_in_the_ending": 1, "outer_planes_before_relaxing": "Mg, Sb at 0.9 Å, Ca at 2.8 Å", "on_the_relaxed_bare_face": "each element's outermost atom lies at a depth of 0.0 Å for Mg, 0.6 Å for Sb and 2.6 Å for Ca", "hse06_gap_eV": 1.17, "r2scan_rvv10_gap_without_spin_orbit_coupling_eV": 1.15, "spin_orbit_coupling_included": true, "bare_ionisation_energy_eV": 3.88, "bare_electron_affinity_eV": 2.7}, "film": {"formula": "ScPd3", "space_group": "Pm-3m", "lattice_lengths_A": [3.966, 3.966, 3.966], "face": "(100)", "cells_in_the_ending": 1, "outer_planes_before_relaxing": "Pd₂, ScPd at 2.0 Å", "on_the_relaxed_bare_face": "each element's outermost atom lies at a depth of 0.0 Å for Pd and 1.9 Å for Sc", "note": "The lattice lengths are the unstrained crystal's, and the bare levels the strained film's.", "bare_work_function_eV": 4.79}, "fit": "6 cells of ScPd₃(100) on 5 of CaMg₂Sb₂(0001), with [001] along [1-100], in 93.7 Å² and 147 atoms; the film is strained by +1.6% and −2.2% in the plane and +0.6% along its normal", "values": {"electron_barrier_eV": 0.55, "hole_barrier_eV": 0.63, "work_of_separation_J_per_m2": 2.08, "shortest_distance_across_A": 2.48, "interface_dipole_eV": 1.54}, "standard_errors": {}, "definitions": {"electron_barrier_eV": "The substrate's conduction edge less the Fermi level.", "hole_barrier_eV": "The Fermi level less the substrate's valence edge.", "work_of_separation_J_per_m2": "The energy to part the interface into two relaxed slabs, with the film still strained.", "shortest_distance_across_A": "The shortest distance between an atom of the substrate and one of the film.", "interface_dipole_eV": "How far joining raises the film's levels against the substrate's, from where a common vacuum level puts them."}, "search": ["the learned potential PET-MAD, with D3's dispersion, relaxed 32 placings of 2 pairs of endings, and has a work of separation of 2.08 J/m² for this one", "CaMg₂Sb₂ ends, before relaxing and in one cell of its face, in Mg, Sb at 0.9 Å, Ca at 2.8 Å", "ScPd₃ ends, before relaxing and in one cell of its face, in Pd₂, ScPd at 2.0 Å"], "other_endings": ["in the same DFT with ScPd₃ ending in ScPd, Pd₂ at 2.0 Å, which ranks 0.42 J/m² behind: electron barrier 0.47 eV, hole barrier 0.70 eV, dipole +1.00 eV and work of separation 1.66 J/m², with a bare work function of 4.18 eV for ScPd₃ and Pd–Mg nearest across (its joined cell's furthest atom, of Sb, moved 0.34 Å)"], "bonding": "shortest distance across 2.48 Å (Pd–Mg, the film's atom first); contacts within 1.17 times their covalent radii and 0.7 Å of both atoms' shortest: Pd–Mg 21.3 per nm² at 2.48–2.86 Å, Pd–Sb 13.9 per nm² at 2.68–3.22 Å", "structure": {"cell_A": [[0.0, 8.057, 0.0], [-11.63, -4.029, 0.0], [0.0, 0.0, 46.08]], "symbols": "Mg Sb Ca Sb Mg Mg Sb Ca Sb Mg Mg Sb Ca Sb Mg Mg Sb Ca Sb Mg Mg Sb Ca Sb Mg Mg Sb Ca Sb Mg Mg Sb Ca Sb Mg Mg Sb Ca Sb Mg Mg Sb Ca Sb Mg Mg Sb Ca Sb Mg Mg Sb Ca Sb Mg Mg Sb Ca Sb Mg Mg Sb Ca Sb Mg Mg Sb Ca Sb Mg Mg Sb Ca Sb Mg Sc Pd Pd Pd Sc Pd Pd Pd Sc Pd Pd Pd Sc Pd Pd Pd Sc Pd Pd Pd Sc Pd Pd Pd Sc Pd Pd Pd Sc Pd Pd Pd Sc Pd Pd Pd Sc Pd Pd Pd Sc Pd Pd Pd Sc Pd Pd Pd Sc Pd Pd Pd Sc Pd Pd Pd Sc Pd Pd Pd Sc Pd Pd Pd Sc Pd Pd Pd Sc Pd Pd Pd", "substrate_atoms": 75, "positions_from_the_learned_potential_A": [[-6.98, 1.35, 7.07], [-9.3, 2.69, 7.67], [-9.3, 0.0, 9.63], [-6.98, 1.34, 11.45], [-9.3, 2.69, 12.38], [-6.98, 1.34, 14.36], [-9.3, 2.69, 15.29], [-9.3, 0.0, 17.14], [-6.98, 1.34, 18.99], [-9.3, 2.69, 19.92], [-6.98, 1.34, 21.9], [-9.34, 2.66, 22.86], [-9.21, -0.0, 24.83], [-6.75, 0.88, 27.18], [-8.88, 2.86, 27.28], [-2.33, 1.35, 7.07], [-4.65, 2.69, 7.67], [-4.65, 0.0, 9.63], [-2.33, 1.34, 11.45], [-4.65, 2.69, 12.38], [-2.33, 1.34, 14.36], [-4.65, 2.69, 15.29], [-4.65, 0.0, 17.14], [-2.33, 1.34, 18.99], [-4.65, 2.69, 19.92], [-2.33, 1.34, 21.9], [-4.65, 2.65, 22.81], [-4.66, 0.08, 24.73], [-2.56, 0.88, 27.18], [-4.65, 2.99, 27.27], [-4.65, 5.38, 7.07], [-6.98, -1.34, 7.67], [-6.97, 4.03, 9.63], [-4.65, 5.37, 11.45], [-6.98, -1.34, 12.38], [-4.65, 5.37, 14.36], [-6.98, -1.34, 15.29], [-6.98, 4.03, 17.14], [-4.65, 5.37, 18.99], [-6.98, -1.34, 19.92], [-4.65, 5.37, 21.9], [-6.99, -1.31, 22.82], [-7.08, 4.04, 24.41], [-4.66, 5.29, 25.77], [-6.77, 5.47, 27.45], [-9.31, -2.68, 7.07], [-0.0, 2.69, 7.67], [-11.63, -4.03, 9.63], [-9.3, -2.69, 11.45], [0.0, 2.69, 12.38], [-9.3, -2.69, 14.36], [0.0, 2.69, 15.29], [0.0, 0.0, 17.14], [-9.3, -2.69, 18.99], [0.0, 2.69, 19.92], [-9.3, -2.69, 21.9], [-11.6, -1.37, 22.86], [-0.09, -0.01, 24.84], [-9.49, -2.56, 26.61], [-0.42, 2.86, 27.28], [-0.0, 5.38, 7.07], [-2.33, 6.72, 7.67], [-2.32, 4.03, 9.63], [-11.63, 1.34, 11.45], [-2.33, 6.71, 12.38], [-11.63, 1.34, 14.36], [-2.33, 6.71, 15.29], [-2.33, 4.03, 17.14], [-11.63, 1.34, 18.99], [-2.33, 6.71, 19.92], [-11.63, 1.34, 21.9], [-2.32, 6.75, 22.82], [-2.23, 4.04, 24.41], [-11.44, 1.46, 26.62], [-2.54, 5.48, 27.44], [-4.66, -0.99, 39.01], [-6.6, 1.02, 39.0], [-4.66, 1.02, 37.07], [-6.59, -0.99, 37.07], [-4.66, -0.99, 35.05], [-6.59, 1.02, 35.07], [-4.66, 1.04, 33.09], [-6.58, -1.0, 33.08], [-4.66, -1.01, 31.13], [-6.57, 1.1, 31.12], [-4.66, 1.01, 29.02], [-6.63, -0.92, 29.28], [-4.66, 3.04, 39.01], [-6.6, 5.05, 39.0], [-4.66, 5.05, 37.07], [-6.59, 3.04, 37.07], [-4.66, 3.03, 35.05], [-6.59, 5.05, 35.07], [-4.66, 5.04, 33.07], [-6.59, 3.05, 33.09], [-4.66, 3.07, 31.0], [-6.62, 5.01, 31.06], [-4.65, 5.11, 29.05], [-6.66, 3.06, 28.99], [-8.53, -0.99, 39.01], [-10.48, 1.02, 39.0], [-8.53, 1.02, 37.07], [-10.47, -0.99, 37.07], [-8.53, -0.99, 35.05], [-10.47, 1.02, 35.07], [-8.51, 1.03, 33.1], [-10.48, -1.0, 33.11], [-8.53, -1.01, 31.18], [-10.46, 1.0, 31.15], [-8.6, 1.02, 29.14], [-10.35, -1.0, 29.18], [-8.53, 3.04, 39.01], [-10.48, -3.01, 39.0], [-8.53, 5.05, 37.07], [-10.47, 3.04, 37.07], [-8.53, 3.03, 35.05], [-10.47, -3.01, 35.07], [-8.52, 5.04, 33.1], [-10.47, 3.03, 33.11], [-8.56, 3.01, 31.07], [-10.49, -3.03, 31.15], [-8.63, 5.02, 29.13], [-10.59, 3.03, 29.17], [-0.78, 3.04, 39.01], [-2.72, 5.05, 39.0], [-0.78, 5.05, 37.07], [-2.72, 3.04, 37.07], [-0.78, 3.03, 35.05], [-2.72, 5.05, 35.07], [-0.79, 5.04, 33.1], [-2.73, 3.05, 33.09], [-0.76, 3.01, 31.07], [-2.69, 5.01, 31.06], [-0.69, 5.01, 29.13], [-2.65, 3.06, 28.98], [-0.78, 7.06, 39.01], [-2.72, 1.02, 39.0], [-0.78, 1.02, 37.07], [-2.72, 7.06, 37.07], [-0.78, 7.06, 35.05], [-2.72, 1.02, 35.07], [-0.8, 1.02, 33.1], [-2.73, 7.06, 33.08], [-0.78, 7.04, 31.18], [-2.75, 1.1, 31.12], [-0.71, 1.02, 29.14], [-2.68, -0.92, 29.29]], "relaxed_positions_A": [[-6.98, 1.35, 7.07], [-9.3, 2.69, 7.67], [-9.3, 0.0, 9.63], [-6.98, 1.34, 11.45], [-9.3, 2.69, 12.38], [-6.98, 1.34, 14.36], [-9.3, 2.69, 15.29], [-9.3, 0.0, 17.14], [-6.98, 1.34, 18.99], [-9.3, 2.69, 19.92], [-6.98, 1.34, 21.9], [-9.34, 2.66, 22.86], [-9.19, -0.01, 24.88], [-6.75, 0.9, 27.17], [-8.83, 2.88, 27.33], [-2.33, 1.35, 7.07], [-4.65, 2.69, 7.67], [-4.65, 0.0, 9.63], [-2.33, 1.34, 11.45], [-4.65, 2.69, 12.38], [-2.33, 1.34, 14.36], [-4.65, 2.69, 15.29], [-4.65, 0.0, 17.14], [-2.33, 1.34, 18.99], [-4.65, 2.69, 19.92], [-2.33, 1.34, 21.9], [-4.65, 2.65, 22.79], [-4.65, 0.08, 24.78], [-2.56, 0.91, 27.18], [-4.66, 2.99, 27.32], [-4.65, 5.38, 7.07], [-6.98, -1.34, 7.67], [-6.97, 4.03, 9.63], [-4.65, 5.37, 11.45], [-6.98, -1.34, 12.38], [-4.65, 5.37, 14.36], [-6.98, -1.34, 15.29], [-6.98, 4.03, 17.14], [-4.65, 5.37, 18.99], [-6.98, -1.34, 19.92], [-4.65, 5.37, 21.9], [-6.99, -1.32, 22.82], [-7.06, 4.0, 24.44], [-4.65, 5.29, 25.8], [-6.78, 5.46, 27.46], [-9.31, -2.68, 7.07], [-0.0, 2.69, 7.67], [-11.63, -4.03, 9.63], [-9.3, -2.69, 11.45], [0.0, 2.69, 12.38], [-9.3, -2.69, 14.36], [0.0, 2.69, 15.29], [0.0, 0.0, 17.14], [-9.3, -2.69, 18.99], [0.0, 2.69, 19.92], [-9.3, -2.69, 21.9], [-11.59, -1.37, 22.86], [-0.12, -0.01, 24.88], [-9.58, -2.56, 26.7], [-0.48, 2.89, 27.32], [-0.0, 5.38, 7.07], [-2.33, 6.72, 7.67], [-2.32, 4.03, 9.63], [-11.63, 1.34, 11.45], [-2.33, 6.71, 12.38], [-11.63, 1.34, 14.36], [-2.33, 6.71, 15.29], [-2.33, 4.03, 17.14], [-11.63, 1.34, 18.99], [-2.33, 6.71, 19.92], [-11.63, 1.34, 21.9], [-2.31, 6.74, 22.82], [-2.25, 4.01, 24.44], [-11.37, 1.48, 26.69], [-2.52, 5.47, 27.46], [-4.65, -0.97, 39.0], [-6.6, 1.04, 38.99], [-4.66, 1.04, 37.06], [-6.59, -0.97, 37.06], [-4.65, -0.97, 35.04], [-6.59, 1.04, 35.06], [-4.65, 1.06, 33.05], [-6.58, -0.97, 33.07], [-4.66, -0.99, 31.12], [-6.58, 1.11, 31.08], [-4.65, 1.01, 29.03], [-6.64, -0.9, 29.27], [-4.65, 3.06, 39.0], [-6.6, 5.07, 38.99], [-4.66, 5.07, 37.06], [-6.59, 3.06, 37.06], [-4.65, 3.05, 35.04], [-6.59, 5.07, 35.06], [-4.65, 5.07, 33.05], [-6.58, 3.06, 33.07], [-4.65, 3.08, 31.02], [-6.6, 5.03, 31.04], [-4.65, 5.12, 29.02], [-6.67, 3.06, 29.0], [-8.53, -0.97, 39.0], [-10.47, 1.04, 38.99], [-8.53, 1.04, 37.06], [-10.47, -0.97, 37.06], [-8.53, -0.97, 35.04], [-10.47, 1.04, 35.06], [-8.51, 1.04, 33.09], [-10.47, -0.98, 33.1], [-8.52, -0.99, 31.2], [-10.45, 1.02, 31.14], [-8.61, 1.02, 29.13], [-10.36, -0.98, 29.17], [-8.53, 3.06, 39.0], [-10.47, -2.99, 38.99], [-8.53, 5.07, 37.06], [-10.47, 3.06, 37.06], [-8.53, 3.05, 35.04], [-10.47, -2.99, 35.06], [-8.51, 5.06, 33.07], [-10.46, 3.05, 33.1], [-8.55, 3.03, 31.12], [-10.49, -3.01, 31.14], [-8.6, 5.05, 29.15], [-10.57, 3.05, 29.18], [-0.78, 3.06, 39.0], [-2.72, 5.07, 38.99], [-0.78, 5.07, 37.06], [-2.72, 3.06, 37.06], [-0.78, 3.05, 35.04], [-2.72, 5.07, 35.06], [-0.79, 5.06, 33.07], [-2.73, 3.06, 33.07], [-0.76, 3.03, 31.11], [-2.71, 5.03, 31.04], [-0.7, 5.05, 29.15], [-2.64, 3.06, 29.0], [-0.78, 7.08, 39.0], [-2.72, 1.04, 38.99], [-0.78, 1.04, 37.06], [-2.72, 7.08, 37.06], [-0.78, 7.08, 35.04], [-2.72, 1.04, 35.06], [-0.8, 1.04, 33.09], [-2.73, 7.09, 33.07], [-0.79, 7.07, 31.21], [-2.73, 1.11, 31.08], [-0.7, 1.03, 29.12], [-2.67, -0.9, 29.27]], "largest_force_eV_per_A": 0.021}, "notes_on_the_results": {"warnings": ["The joined cell has rearranged, moving an atom of Mg in CaMg₂Sb₂ by 1.3 Å, and another search could end elsewhere."]}, "run_times": ["structure search with the learned potential PET-MAD and D3 (147 atoms): 178 s on 16 vCPUs (Intel Xeon).", "r²SCAN+rVV10 potentials and edges of a bulk crystal in our DFT code (5 atoms): 6 s on 16 vCPUs (Intel Xeon).", "HSE06 band edges of a bulk crystal in our DFT code (5 atoms): 7 s on 16 vCPUs (AMD EPYC).", "r²SCAN+rVV10 relaxation of a slab in our DFT code, 5 runs (72 to 147 atoms): 36 to 423 s each on 16 vCPUs (Intel Xeon).", "r²SCAN+rVV10 single point of a slab in our DFT code, 5 runs (72 to 147 atoms): 54 to 885 s each on 16 vCPUs (AMD EPYC, Intel Xeon)."]}